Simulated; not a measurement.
{"material": "I4mm Pb₂ZrTiO₆(110) [perovskite (100)] on P-4m2 AlInAs₂(001) [zincblende (100)]", "family": "junctions of semiconductors and insulators", "design": {"substrate": "AlInAs2", "film": "Pb2ZrTiO6", "fit": 1}, "method": "One abrupt interface between two stoichiometric slabs in vacuum, at 0 K, with the film strained to the substrate. Indices are on the axes of each space group's standard setting. Each crystal was relaxed beforehand in r²SCAN+rVV10 in VASP. The learned potential PET-MAD ranked its faces and endings, and with D3 chose the arrangement, and but for magnetic metals and some other magnets set the film's thinning and inner displacements and each slab's far face, which DFT holds as they are. r²SCAN+rVV10 in our DFT code (PAW, 480 eV, dipole correction) relaxed up to 6 Å on each side of the interface, and the same atoms of each slab alone, for up to three pairs of endings. The values are those of the pair with the highest work of separation less the cost of its two cuts, which is the potential's less what the bare slabs gain in DFT. A further search with PET-MAD and D3 then tried AlInAs₂(001) with endings that keep alternate atoms of a plane, as on a chessboard. Its best pair of endings was relaxed in the same way, with its next if that was within 0.5 J/m², unless the potential put them over 1.5 J/m² behind the first search's best. They're ranked against single points of the first search's leading pair on that build, whose relaxed bare film they use where they share it. In that ranking the cuts' costs are from the bare slabs' DFT energies, with the potential's allowance for one face of a slab having relaxed more than the other. Any lead of under 0.4 J/m² then counts as a tie, as does one against a further pair that rests on the cost of a slab whose two faces are unlike. Band edges are those of the unstrained bulk crystals in HSE06, plus any spin–orbit shift, lined up by the atoms' potentials in each slab's middle, and followed to the interface along any field there. The spin–orbit shifts of Pb₂ZrTiO₆ are HSE06's own, on that build. They're how far the whole zone's edges move, against the mean potential, when the coupling is turned on. The spin–orbit shifts of AlInAs₂ are from r²SCAN in VASP.", "check_against_measurements": {"summary": "The valence offsets were compared with published measurements on 103 pairs, whatever face was measured, and the conduction offsets on 40, many of them derived from measured gaps. They were 0.91 and 0.93 eV off (root mean square). Half of the valence offsets were within 0.38 eV, but 19 missed by over 1 eV, and the worst by 3.9 eV. Sorted afterwards, those with a face that is said to be made neutral by a partly filled plane, or with a warning of a field, did no better than predicting no change, and those with a gap of over 6 eV were about 1.2 eV off. The work and the dipole are unchecked. About a fifth of the library was added after this comparison: most of its magnets, ordered alloys and semimetals, every crystal of over 24 atoms, and those with Pr, Nd or a noble gas.", "properties": {"valence offset": {"bar": "missed, with a mean error in a change of 0.92 eV, against a bar of 0.35 and 1.76 for predicting no change", "least_change_taken_as_resolved": "0.95 eV"}, "conduction offset": {"bar": "missed, with a mean error in a change of 0.70 eV, against a bar of 0.35 and 1.42 for predicting no change", "least_change_taken_as_resolved": "0.95 eV"}}}, "known_limit": "Our DFT code often warns that a k-mesh, which is shifted off Γ, lacks the crystal's symmetry. For 107 bulk crystals with that warning, the HSE06 gaps were within 0.1 eV of VASP's. Its effect on the slabs is untested.", "warnings": ["Under this face, AlInAs₂'s ordered cell has planes with unlike shares of In and Al, where a random alloy's are alike. So its bare levels and the values belong to this ordering and ending, and needn't be the alloy's.", "AlInAs₂ is a small ordered cell, which stands for a crystal whose mixed atoms are usually disordered. Its gap and band edges may differ from a random one's by a few tenths of an eV.", "Pb₂ZrTiO₆ is a small ordered cell, which stands for a crystal whose mixed atoms are usually disordered. Its gap and band edges may differ from a random one's by a few tenths of an eV.", "Nothing tests how far the two crystals would react in time, or whether this interface could be grown. Other faces, endings or oxygen contents can give very different values."], "caution": "Some of these results are doubtful; see the notes after them.", "substrate": {"formula": "AlInAs2", "space_group": "P-4m2", "lattice_lengths_A": [4.14, 4.14, 5.898], "face": "(001)", "cells_in_the_ending": 2, "outer_planes_before_relaxing": "Al, As₂ at 1.3 Å, In₂ at 2.9 Å", "on_the_relaxed_bare_face": "each element's outermost atom lies at a depth of 0.0 Å for As, 0.0 Å for Al and 1.7 Å for In", "hse06_gap_eV": 1.4, "r2scan_rvv10_gap_without_spin_orbit_coupling_eV": 1.22, "spin_orbit_coupling_included": true, "bare_ionisation_energy_eV": 5.15, "bare_electron_affinity_eV": 3.76}, "film": {"formula": "Pb2ZrTiO6", "space_group": "I4mm", "lattice_lengths_A": [5.683, 5.683, 8.287], "face": "(110)", "cells_in_the_ending": 1, "outer_planes_before_relaxing": "ZrTiO₄, Pb₂O₂ at 2.0 Å", "on_the_relaxed_bare_face": "each element's outermost atom lies at a depth of 0.0 Å for O, 0.1 Å for Zr, 0.2 Å for Ti and 1.6 Å for Pb", "note": "The lattice lengths are the unstrained crystal's, and the bare levels the strained film's.", "hse06_gap_eV": 3.11, "r2scan_rvv10_gap_without_spin_orbit_coupling_eV": 2.58, "spin_orbit_coupling_included": true, "bare_ionisation_energy_eV": 5.81, "bare_electron_affinity_eV": 2.69}, "fit": "1 cell of Pb₂ZrTiO₆(110) on 2 of AlInAs₂(001), in 34.3 Å² and 82 atoms; the film is strained by +3.0% and −0.1% in the plane and −0.8% along its normal", "values": {"valence_offset_eV": -2.31, "conduction_offset_eV": -0.6, "work_of_separation_J_per_m2": 1.68, "shortest_distance_across_A": 1.82, "interface_dipole_eV": -1.66, "alignment": "staggered (type II), with the lower conduction edge in Pb₂ZrTiO₆ and the higher valence edge in AlInAs₂"}, "standard_errors": {"work_of_separation_J_per_m2": 0.27, "valence_offset_eV": 0.46, "conduction_offset_eV": 0.46, "interface_dipole_eV": 0.59, "shortest_distance_across_A": 0.16}, "definitions": {"valence_offset_eV": "The film's valence edge less the substrate's.", "conduction_offset_eV": "The film's conduction edge less the substrate's.", "work_of_separation_J_per_m2": "The energy to part the interface into two relaxed slabs, with the film still strained.", "shortest_distance_across_A": "The shortest distance between an atom of the substrate and one of the film.", "interface_dipole_eV": "How far joining raises the film's levels against the substrate's, from where a common vacuum level puts them.", "standard_errors": "Rough allowances for tied endings, a field in a slab, charge in r²SCAN's bands or a semimetal's gap on the k-mesh. They aren't statistical, and leave out the method's own error."}, "search": ["the learned potential PET-MAD, with D3's dispersion, relaxed 32 placings of 2 pairs of endings in its first search and 96 more in its further one, and has a work of separation of 1.73 J/m² for the reported placing", "AlInAs₂(001) is made neutral by a partly filled outer plane, and ends, before relaxing and in 2 cells of its face, in Al, As₂ at 1.3 Å, In₂ at 2.9 Å", "Pb₂ZrTiO₆ ends, before relaxing and in one cell of its face, in ZrTiO₄, Pb₂O₂ at 2.0 Å", "AlInAs₂'s indices are on its ordered cell's axes, and its (001) is the (100) face of its parent zincblende", "Pb₂ZrTiO₆'s indices are on its ordered cell's axes, and its (110) is the (100) face of its parent perovskite"], "other_endings": ["in the same functional, on the earlier build, with AlInAs₂ ending in In, As₂ at 1.6 Å, Al₂ at 2.9 Å, which ranks 0.40 J/m² behind: valence offset −1.40 eV, conduction offset +0.31 eV, dipole −0.48 eV and work of separation 1.14 J/m², with a bare ionisation energy of 4.91 eV for AlInAs₂ and O–In nearest across (its joined cell's furthest atom, of In, moved 0.95 Å; less sure, for a rearranged bare slab and a slab that may have changed form)", "in the same DFT with Pb₂ZrTiO₆ ending in Pb₂O₂, ZrTiO₄ at 2.1 Å, which ranks 0.42 J/m² behind: valence offset −1.99 eV, conduction offset −0.27 eV, dipole −1.50 eV and work of separation 1.26 J/m², with a bare ionisation energy of 5.64 eV for Pb₂ZrTiO₆ and O–Al nearest across (its joined cell's furthest atom, of Pb, moved 0.55 Å; less sure, for a rearranged bare slab and a slab that may have changed form)", "in the same functional, on the earlier build, with AlInAs₂ ending in In, As₂ at 1.6 Å, Al₂ at 2.9 Å and Pb₂ZrTiO₆ ending in Pb₂O₂, ZrTiO₄ at 2.1 Å, which ranks 0.76 J/m² behind: valence offset −1.84 eV, conduction offset −0.13 eV, dipole −1.09 eV and work of separation 0.78 J/m², with a bare ionisation energy of 4.91 eV for AlInAs₂, a bare ionisation energy of 5.65 eV for Pb₂ZrTiO₆ and O–In nearest across (its joined cell's furthest atom, of In, moved 0.86 Å; less sure, for a rearranged bare slab and a slab that may have changed form)", "in the potential alone with AlInAs₂ ending in As, In₂ at 1.6 Å, from a further search, which ranks 1.17 J/m² behind there; it didn't go on to DFT"], "bonding": "shortest distance across 1.82 Å (O–Al, the film's atom first); contacts within 1.17 times their covalent radii and 0.7 Å of both atoms' shortest: O–Al 5.8 per nm² at 1.82–1.85 Å, Ti–As 2.9 per nm² at 2.69 Å, Zr–As 2.9 per nm² at 2.70 Å", "structure": {"cell_A": [[4.14, 4.14, 0.0], [-4.14, 4.14, 0.0], [0.0, 0.0, 56.0]], "symbols": "Al As As In In As As Al Al As As In In As As Al Al As As In In As As Al Al As As In In As As Al O Pb Pb O Zr Ti O O O O O Pb Pb O Zr Ti O O O O O Pb Pb O Zr Ti O O O O O Pb Pb O Zr Ti O O O O O Pb Pb O Zr Ti O O O O", "substrate_atoms": 32, "positions_from_the_learned_potential_A": [[-2.07, 6.21, 7.31], [2.07, 4.37, 7.29], [-2.07, 3.9, 7.29], [4.14, 4.14, 8.97], [-0.0, 4.14, 8.97], [0.0, 6.21, 10.59], [-0.0, 2.07, 10.6], [2.07, 2.07, 11.93], [2.07, 6.21, 11.93], [2.07, 4.14, 13.28], [-2.07, 4.14, 13.28], [0.0, 0.0, 14.88], [0.0, 4.14, 14.88], [0.0, 6.21, 16.48], [0.0, 2.07, 16.48], [2.07, 2.07, 17.83], [2.07, 6.21, 17.83], [2.07, 4.14, 19.18], [-2.07, 4.14, 19.18], [0.0, 0.0, 20.78], [0.0, 4.14, 20.78], [0.0, 6.21, 22.38], [0.0, 2.07, 22.38], [2.07, 2.07, 23.73], [2.07, 6.21, 23.73], [2.13, 4.14, 25.09], [-2.15, 4.14, 25.02], [-4.09, 4.11, 26.8], [-0.06, 4.03, 26.53], [-0.03, 6.03, 28.18], [0.11, 2.16, 28.29], [2.13, 5.68, 29.33], [-0.16, 6.2, 48.71], [-1.83, 4.67, 48.64], [2.0, 5.07, 48.61], [-0.6, 2.67, 48.6], [-0.25, 6.79, 46.75], [-0.15, 2.6, 46.76], [-0.19, 0.51, 46.85], [-0.67, 4.48, 46.62], [1.7, 2.69, 46.8], [1.74, 6.27, 46.67], [-0.42, 2.38, 44.8], [1.99, 4.89, 44.73], [-2.07, 4.81, 44.63], [-0.38, 6.53, 44.67], [-0.2, 2.6, 42.74], [-0.15, 6.77, 42.74], [-0.41, 4.6, 42.74], [3.78, 4.48, 42.74], [1.7, 6.57, 42.75], [1.8, 2.36, 42.74], [-0.37, 6.52, 40.82], [-2.1, 4.87, 40.83], [2.04, 4.87, 40.67], [-0.38, 2.39, 40.68], [-0.2, 6.74, 38.76], [-0.15, 2.63, 38.76], [-0.41, 0.46, 38.76], [-0.35, 4.48, 38.75], [1.7, 2.43, 38.76], [-2.34, 2.36, 38.75], [-0.37, 2.38, 36.83], [2.04, 4.87, 36.85], [-2.1, 4.87, 36.68], [-0.38, 6.53, 36.7], [-0.21, 2.59, 34.79], [-0.17, 6.81, 34.79], [-0.37, 4.58, 34.73], [-0.3, 0.35, 34.85], [-2.43, 2.44, 34.81], [1.82, 2.38, 34.72], [-0.25, 6.62, 32.82], [-2.16, 4.85, 32.92], [1.77, 4.98, 32.74], [-0.43, 2.25, 32.73], [-0.43, 6.79, 30.76], [-0.09, 2.73, 30.93], [3.1, 4.54, 30.41], [-0.14, 4.5, 31.01], [1.69, 2.26, 31.1], [-2.38, 2.6, 30.76]], "relaxed_positions_A": [[-2.07, 6.21, 7.31], [2.07, 4.37, 7.29], [-2.07, 3.9, 7.29], [4.14, 4.14, 8.97], [-0.0, 4.14, 8.97], [0.0, 6.21, 10.59], [-0.0, 2.07, 10.6], [2.07, 2.07, 11.93], [2.07, 6.21, 11.93], [2.07, 4.14, 13.28], [-2.07, 4.14, 13.28], [0.0, 0.0, 14.88], [0.0, 4.14, 14.88], [0.0, 6.21, 16.48], [0.0, 2.07, 16.48], [2.07, 2.07, 17.83], [2.07, 6.21, 17.83], [2.07, 4.14, 19.18], [-2.07, 4.14, 19.18], [0.0, 0.0, 20.78], [0.0, 4.14, 20.78], [0.0, 6.21, 22.38], [0.0, 2.07, 22.38], [2.07, 2.07, 23.73], [2.07, 6.21, 23.73], [2.13, 4.14, 25.1], [-2.14, 4.14, 25.04], [-4.09, 4.11, 26.79], [-0.05, 4.04, 26.54], [-0.04, 6.04, 28.2], [0.11, 2.15, 28.31], [2.12, 5.67, 29.36], [-0.16, 6.19, 48.72], [-1.82, 4.66, 48.65], [2.01, 5.07, 48.62], [-0.59, 2.66, 48.6], [-0.24, 6.79, 46.76], [-0.14, 2.6, 46.77], [-0.19, 0.51, 46.86], [-0.66, 4.47, 46.63], [1.7, 2.69, 46.81], [1.75, 6.27, 46.67], [-0.42, 2.38, 44.8], [1.99, 4.89, 44.74], [-2.06, 4.81, 44.63], [-0.37, 6.52, 44.67], [-0.19, 2.6, 42.75], [-0.14, 6.76, 42.75], [-0.41, 4.59, 42.75], [3.79, 4.47, 42.75], [1.71, 6.56, 42.75], [1.81, 2.36, 42.75], [-0.37, 6.52, 40.82], [-2.1, 4.86, 40.84], [2.04, 4.86, 40.67], [-0.38, 2.38, 40.69], [-0.19, 6.74, 38.76], [-0.14, 2.62, 38.76], [-0.41, 0.45, 38.77], [-0.35, 4.47, 38.76], [1.71, 2.42, 38.77], [-2.33, 2.36, 38.76], [-0.37, 2.38, 36.84], [2.04, 4.86, 36.85], [-2.1, 4.86, 36.69], [-0.38, 6.52, 36.7], [-0.21, 2.6, 34.79], [-0.17, 6.8, 34.78], [-0.36, 4.58, 34.75], [-0.31, 0.34, 34.87], [-2.43, 2.43, 34.83], [1.83, 2.37, 34.74], [-0.24, 6.6, 32.83], [-2.16, 4.85, 32.9], [1.78, 4.97, 32.75], [-0.4, 2.24, 32.74], [-0.42, 6.8, 30.76], [-0.1, 2.73, 30.92], [3.12, 4.55, 30.44], [-0.13, 4.5, 31.01], [1.7, 2.28, 31.11], [-2.36, 2.6, 30.79]], "largest_force_eV_per_A": 0.063}, "notes_on_the_results": {"warnings": ["AlInAs₂'s bare levels, and so the dipole, are those of its partly filled plane, and may be far from a real surface's. So may the line-up, where the crystals hardly bond.", "Alone, the slab of AlInAs₂ has rearranged, moving an atom of Al by 1.3 Å. Its bare levels are that slab's, and the work is measured against it.", "In the joined cell, through much of the slab of Pb₂ZrTiO₆, some distances between neighbours have changed by about 0.3 Å beyond any strain, so it may no longer have the structure that is named.", "Another arrangement ties with the reported one, so its values could have come first.", "The comparison with measurements was made on an earlier build than this pair's runs, and wasn't repeated on theirs.", "The comparison with measurements had no search of the whole zone, and took every spin–orbit shift from r²SCAN, so it doesn't test how the edges of Pb₂ZrTiO₆ are found here."]}, "run_times": ["structure search with the learned potential PET-MAD and D3 (82 atoms): 323 s on 16 vCPUs (AMD EPYC).", "r²SCAN+rVV10 potentials and edges of a bulk crystal in our DFT code, 2 runs (4 to 10 atoms): 4 to 7 s each on 16 vCPUs (AMD EPYC).", "HSE06 band edges of a bulk crystal in our DFT code, 2 runs (4 to 10 atoms): 7 to 39 s each on 16 vCPUs (AMD EPYC, Intel Xeon).", "r²SCAN+rVV10 relaxation of a slab in our DFT code, 5 runs (32 to 82 atoms): 47 to 292 s each on 16 vCPUs (AMD EPYC, Intel Xeon).", "r²SCAN+rVV10 single point of a slab in our DFT code, 5 runs (32 to 82 atoms): 18 to 65 s each on 16 vCPUs (AMD EPYC).", "structure search with the learned potential PET-MAD and D3 (82 atoms): 436 s on 16 vCPUs (AMD EPYC).", "r²SCAN+rVV10 single point of a slab in our DFT code, 3 runs (82 atoms): 59 to 185 s each on 16 vCPUs (AMD EPYC, Intel Xeon).", "r²SCAN+rVV10 single point of a slab in our DFT code, 4 runs (32 to 50 atoms): 41 to 48 s each on 8 vCPUs (AMD EPYC, Intel Xeon).", "potentials and band edges of a bulk crystal in our DFT code, in r²SCAN+rVV10, 2 runs (4 to 10 atoms): 7 to 8 s each on 16 vCPUs (AMD EPYC, Intel Xeon).", "r²SCAN+rVV10 relaxation of a slab in our DFT code, 3 runs (50 to 82 atoms): 48 to 386 s each on 16 vCPUs (AMD EPYC, Intel Xeon).", "r²SCAN+rVV10 relaxation of a slab in our DFT code (32 atoms): 75 s on 8 vCPUs (AMD EPYC).", "energies of bare slabs, with their faces cut and relaxed, in the learned potential PET-MAD with D3, 2 runs (32 to 50 atoms): 22 to 51 s each on 4 vCPUs (AMD EPYC).", "HSE06 band edges of AlInAs₂, at listed points and over the zone, in our DFT code (4 atoms): 10 s on 16 vCPUs (AMD EPYC).", "HSE06 band edges of Pb₂ZrTiO₆, at listed points and over the zone, in our DFT code (10 atoms): 21 s on 16 vCPUs (AMD EPYC).", "HSE06 band edges of Pb₂ZrTiO₆ over the zone, without and with spin–orbit coupling, each started from r²SCAN, in our DFT code (10 atoms): 351 s on 16 vCPUs (Intel Xeon)."]}